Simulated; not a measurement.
{"series": "On LiF(100), one Li atom takes 1 of a neutral base", "what_changes": "the ligand", "about": "These values are gathered from the members' own records, and the series may have further members that aren't given here. A pair of members is compared in the methods that have both. The methods disagree on it if two put it in opposite orders, each by more than any stated margin, and it's otherwise too close to tell if one is within that margin. Signs are counted likewise. A percentage is null where the mean size is within the margin. Agreement between methods doesn't show that they're right.", "quantities": [{"quantity": "the energy to take up the last ligand, in eV", "methods_and_checks": ["A model of a step in thermal atomic layer etching. Materials and reagents are varied systematically, so this pair needn't be a known or workable etch. Each value is the energy of its equation's right side less the left, so a large positive one is a very unfavourable step. What isn't in square brackets is a gas. Each gas is the one written molecule, though some would condense or form dimers, as those of Al and Ga do strongly. Plane-wave PAW DFT, with no zero-point terms. Learned potentials proposed the structures, r²SCAN+rVV10 converged them, and any other method is a single point on those. RPBE has no dispersion term, so can put a state that dispersion binds, as it does a large adsorbed molecule, far too high. This sort of step hasn't been checked against measurements on surfaces. With two or more ligands on the atom, one search alone can miss a far lower form. "], "members": [{"member": "CH₃CN", "note": "[surface] + CH₃CN → [Li with 1 CH₃CN].", "r²SCAN+rVV10": -0.34, "HSE06-D3(BJ)": -0.41, "rev-vdW-DF2": -0.26, "RPBE": 0.12, "ωB97M-V": -0.32}, {"member": "CO", "note": "[surface] + CO → [Li with 1 CO].", "r²SCAN+rVV10": -0.16, "HSE06-D3(BJ)": -0.19, "rev-vdW-DF2": -0.12, "RPBE": 0.07, "ωB97M-V": -0.14}, {"member": "DME", "note": "[surface] + DME → [Li with 1 DME]. DME is 1,2-dimethoxyethane.", "r²SCAN+rVV10": -0.68, "HSE06-D3(BJ)": -0.76, "rev-vdW-DF2": -0.53, "RPBE": 0.26, "ωB97M-V": -0.66}, {"member": "NH₃", "note": "[surface] + NH₃ → [Li with 1 NH₃].", "r²SCAN+rVV10": -0.39, "HSE06-D3(BJ)": -0.41, "rev-vdW-DF2": -0.32, "RPBE": -0.09, "ωB97M-V": -0.37}, {"member": "NMe₃", "note": "[surface] + NMe₃ → [Li with 1 NMe₃]. NMe₃ is trimethylamine.", "r²SCAN+rVV10": -0.58, "HSE06-D3(BJ)": -0.69, "rev-vdW-DF2": -0.48, "RPBE": 0.11, "ωB97M-V": -0.58}, {"member": "N₂H₄", "note": "[surface] + N₂H₄ → [Li with 1 N₂H₄].", "r²SCAN+rVV10": -0.56, "HSE06-D3(BJ)": -0.56, "rev-vdW-DF2": -0.45, "RPBE": -0.03, "ωB97M-V": -0.52}, {"member": "PEt₃", "note": "[surface] + PEt₃ → [Li with 1 PEt₃]. PEt₃ is triethylphosphine.", "r²SCAN+rVV10": -0.56, "HSE06-D3(BJ)": -0.88, "rev-vdW-DF2": -0.46, "RPBE": 0.23, "ωB97M-V": -0.56}, {"member": "PMe₃", "note": "[surface] + PMe₃ → [Li with 1 PMe₃]. PMe₃ is trimethylphosphine.", "r²SCAN+rVV10": -0.43, "HSE06-D3(BJ)": -0.64, "rev-vdW-DF2": -0.34, "RPBE": 0.14, "ωB97M-V": -0.42}, {"member": "THF", "note": "[surface] + THF → [Li with 1 THF]. THF is tetrahydrofuran.", "r²SCAN+rVV10": -0.55, "HSE06-D3(BJ)": -0.66, "rev-vdW-DF2": -0.46, "RPBE": 0.11, "ωB97M-V": -0.54}, {"member": "en", "note": "[surface] + en → [Li with 1 en]. en is ethylenediamine.", "r²SCAN+rVV10": -0.75, "HSE06-D3(BJ)": -0.83, "rev-vdW-DF2": -0.61, "RPBE": 0.0, "ωB97M-V": -0.72}, {"member": "py", "note": "[surface] + pyridine → [Li with 1 py]. py is pyridine.", "r²SCAN+rVV10": -0.51, "HSE06-D3(BJ)": -0.63, "rev-vdW-DF2": -0.43, "RPBE": -0.04, "ωB97M-V": -0.5}], "agreement": {"margin": 0.03, "all methods but RPBE": {"on_each_member's_sign": {"agree": 11, "disagree": 0}, "on_each_pair's_order": {"agree": 39, "disagree": 4, "too_close_to_tell": 12}}, "all methods": {"on_each_member's_sign": {"agree": 2, "disagree": 7, "too_close_to_tell": 2}, "on_each_pair's_order": {"agree": 11, "disagree": 35, "too_close_to_tell": 9}}, "HSE06-D3(BJ) against r²SCAN+rVV10": {"on_each_member's_sign": {"agree": 11, "disagree": 0}, "on_each_pair's_order": {"agree": 41, "disagree": 4, "too_close_to_tell": 10}, "mean_difference": -0.105, "mean_absolute_difference_as_percent_of_the_mean_size": 20.9, "mean_absolute_difference_in_changes_between_members_as_percent_of_their_mean_size": 52.8}, "rev-vdW-DF2 against r²SCAN+rVV10": {"on_each_member's_sign": {"agree": 11, "disagree": 0}, "on_each_pair's_order": {"agree": 45, "disagree": 0, "too_close_to_tell": 10}, "mean_difference": 0.0955, "mean_absolute_difference_as_percent_of_the_mean_size": 19.1, "mean_absolute_difference_in_changes_between_members_as_percent_of_their_mean_size": 18.7}, "ωB97M-V against r²SCAN+rVV10": {"on_each_member's_sign": {"agree": 11, "disagree": 0}, "on_each_pair's_order": {"agree": 48, "disagree": 0, "too_close_to_tell": 7}, "mean_difference": 0.0164, "mean_absolute_difference_as_percent_of_the_mean_size": 3.3, "mean_absolute_difference_in_changes_between_members_as_percent_of_their_mean_size": 7.3}, "RPBE against r²SCAN+rVV10": {"on_each_member's_sign": {"agree": 2, "disagree": 7, "too_close_to_tell": 2}, "on_each_pair's_order": {"agree": 15, "disagree": 26, "too_close_to_tell": 14}, "mean_difference": 0.581, "mean_absolute_difference_as_percent_of_the_mean_size": 116.0, "mean_absolute_difference_in_changes_between_members_as_percent_of_their_mean_size": 133.9}}}, {"quantity": "the energy for the atom to leave with its ligands, in eV", "methods_and_checks": ["A model of a step in thermal atomic layer etching. Materials and reagents are varied systematically, so this pair needn't be a known or workable etch. Each value is the energy of its equation's right side less the left, so a large positive one is a very unfavourable step. What isn't in square brackets is a gas. Each gas is the one written molecule, though some would condense or form dimers, as those of Al and Ga do strongly. Plane-wave PAW DFT, with no zero-point terms. Learned potentials proposed the structures, r²SCAN+rVV10 converged them, and any other method is a single point on those. RPBE has no dispersion term, so can put a state that dispersion binds, as it does a large adsorbed molecule, far too high. This sort of step hasn't been checked against measurements on surfaces. With two or more ligands on the atom, one search alone can miss a far lower form. "], "members": [{"member": "CH₃CN", "note": "[Li with 1 CH₃CN] → [vacancy] + LiF(CH₃CN).", "r²SCAN+rVV10": 3.7, "HSE06-D3(BJ)": 3.76, "rev-vdW-DF2": 3.22, "RPBE": 2.32, "ωB97M-V": 3.56}, {"member": "CO", "note": "[Li with 1 CO] → [vacancy] + LiF(CO).", "r²SCAN+rVV10": 3.94, "HSE06-D3(BJ)": 4.07, "rev-vdW-DF2": 3.54, "RPBE": 2.88, "ωB97M-V": 3.94}, {"member": "DME", "note": "[Li with 1 DME] → [vacancy] + LiF(DME).", "r²SCAN+rVV10": 3.61, "HSE06-D3(BJ)": 3.8, "rev-vdW-DF2": 3.2, "RPBE": 2.14, "ωB97M-V": 3.51}, {"member": "NH₃", "note": "[Li with 1 NH₃] → [vacancy] + LiF(NH₃).", "r²SCAN+rVV10": 3.72, "HSE06-D3(BJ)": 3.74, "rev-vdW-DF2": 3.26, "RPBE": 2.5, "ωB97M-V": 3.57}, {"member": "NMe₃", "note": "[Li with 1 NMe₃] → [vacancy] + LiF(NMe₃).", "r²SCAN+rVV10": 3.87, "HSE06-D3(BJ)": 4.01, "rev-vdW-DF2": 3.44, "RPBE": 2.44, "ωB97M-V": 3.76}, {"member": "N₂H₄", "note": "[Li with 1 N₂H₄] → [vacancy] + LiF(N₂H₄).", "r²SCAN+rVV10": 3.69, "HSE06-D3(BJ)": 3.75, "rev-vdW-DF2": 3.25, "RPBE": 2.42, "ωB97M-V": 3.59}, {"member": "PEt₃", "note": "[Li with 1 PEt₃] → [vacancy] + LiF(PEt₃).", "r²SCAN+rVV10": 3.94, "HSE06-D3(BJ)": 4.26, "rev-vdW-DF2": 3.51, "RPBE": 2.36, "ωB97M-V": 3.88}, {"member": "PMe₃", "note": "[Li with 1 PMe₃] → [vacancy] + LiF(PMe₃).", "r²SCAN+rVV10": 3.93, "HSE06-D3(BJ)": 4.09, "rev-vdW-DF2": 3.47, "RPBE": 2.43, "ωB97M-V": 3.82}, {"member": "THF", "note": "[Li with 1 THF] → [vacancy] + LiF(THF).", "r²SCAN+rVV10": 3.83, "HSE06-D3(BJ)": 3.98, "rev-vdW-DF2": 3.4, "RPBE": 2.41, "ωB97M-V": 3.72}, {"member": "en", "note": "[Li with 1 en] → [vacancy] + LiF(en).", "r²SCAN+rVV10": 3.53, "HSE06-D3(BJ)": 3.68, "rev-vdW-DF2": 3.11, "RPBE": 2.14, "ωB97M-V": 3.43}, {"member": "py", "note": "[Li with 1 py] → [vacancy] + LiF(py).", "r²SCAN+rVV10": 3.72, "HSE06-D3(BJ)": 3.86, "rev-vdW-DF2": 3.3, "RPBE": 2.46, "ωB97M-V": 3.61}], "agreement": {"margin": 0.03, "all methods but RPBE": {"on_each_member's_sign": {"agree": 11, "disagree": 0}, "on_each_pair's_order": {"agree": 41, "disagree": 4, "too_close_to_tell": 10}}, "all methods": {"on_each_member's_sign": {"agree": 11, "disagree": 0}, "on_each_pair's_order": {"agree": 25, "disagree": 15, "too_close_to_tell": 15}}, "HSE06-D3(BJ) against r²SCAN+rVV10": {"on_each_member's_sign": {"agree": 11, "disagree": 0}, "on_each_pair's_order": {"agree": 42, "disagree": 3, "too_close_to_tell": 10}, "mean_difference": 0.138, "mean_absolute_difference_as_percent_of_the_mean_size": 3.7, "mean_absolute_difference_in_changes_between_members_as_percent_of_their_mean_size": 52.2}, "rev-vdW-DF2 against r²SCAN+rVV10": {"on_each_member's_sign": {"agree": 11, "disagree": 0}, "on_each_pair's_order": {"agree": 44, "disagree": 0, "too_close_to_tell": 11}, "mean_difference": -0.435, "mean_absolute_difference_as_percent_of_the_mean_size": 11.5, "mean_absolute_difference_in_changes_between_members_as_percent_of_their_mean_size": 16.7}, "ωB97M-V against r²SCAN+rVV10": {"on_each_member's_sign": {"agree": 11, "disagree": 0}, "on_each_pair's_order": {"agree": 46, "disagree": 0, "too_close_to_tell": 9}, "mean_difference": -0.0991, "mean_absolute_difference_as_percent_of_the_mean_size": 2.6, "mean_absolute_difference_in_changes_between_members_as_percent_of_their_mean_size": 24.9}, "RPBE against r²SCAN+rVV10": {"on_each_member's_sign": {"agree": 11, "disagree": 0}, "on_each_pair's_order": {"agree": 28, "disagree": 9, "too_close_to_tell": 18}, "mean_difference": -1.36, "mean_absolute_difference_as_percent_of_the_mean_size": 36.1, "mean_absolute_difference_in_changes_between_members_as_percent_of_their_mean_size": 103.7}}}, {"quantity": "the energy of the whole removal from this site, in eV", "methods_and_checks": ["A model of a step in thermal atomic layer etching. Materials and reagents are varied systematically, so this pair needn't be a known or workable etch. Each value is the energy of its equation's right side less the left, so a large positive one is a very unfavourable step. What isn't in square brackets is a gas. Each gas is the one written molecule, though some would condense or form dimers, as those of Al and Ga do strongly. Plane-wave PAW DFT, with no zero-point terms. Learned potentials proposed the structures, r²SCAN+rVV10 converged them, and any other method is a single point on those. RPBE has no dispersion term, so can put a state that dispersion binds, as it does a large adsorbed molecule, far too high. This sort of step hasn't been checked against measurements on surfaces. With two or more ligands on the atom, one search alone can miss a far lower form. "], "members": [{"member": "CH₃CN", "note": "[surface] + CH₃CN → [vacancy] + LiF(CH₃CN).", "r²SCAN+rVV10": 3.35, "HSE06-D3(BJ)": 3.36, "rev-vdW-DF2": 2.96, "RPBE": 2.44, "ωB97M-V": 3.24}, {"member": "CO", "note": "[surface] + CO → [vacancy] + LiF(CO).", "r²SCAN+rVV10": 3.78, "HSE06-D3(BJ)": 3.88, "rev-vdW-DF2": 3.42, "RPBE": 2.95, "ωB97M-V": 3.8}, {"member": "DME", "note": "[surface] + DME → [vacancy] + LiF(DME).", "r²SCAN+rVV10": 2.93, "HSE06-D3(BJ)": 3.04, "rev-vdW-DF2": 2.67, "RPBE": 2.4, "ωB97M-V": 2.85}, {"member": "NH₃", "note": "[surface] + NH₃ → [vacancy] + LiF(NH₃).", "r²SCAN+rVV10": 3.33, "HSE06-D3(BJ)": 3.32, "rev-vdW-DF2": 2.94, "RPBE": 2.41, "ωB97M-V": 3.2}, {"member": "NMe₃", "note": "[surface] + NMe₃ → [vacancy] + LiF(NMe₃).", "r²SCAN+rVV10": 3.29, "HSE06-D3(BJ)": 3.32, "rev-vdW-DF2": 2.97, "RPBE": 2.55, "ωB97M-V": 3.19}, {"member": "N₂H₄", "note": "[surface] + N₂H₄ → [vacancy] + LiF(N₂H₄).", "r²SCAN+rVV10": 3.13, "HSE06-D3(BJ)": 3.19, "rev-vdW-DF2": 2.8, "RPBE": 2.39, "ωB97M-V": 3.06}, {"member": "PEt₃", "note": "[surface] + PEt₃ → [vacancy] + LiF(PEt₃).", "r²SCAN+rVV10": 3.39, "HSE06-D3(BJ)": 3.37, "rev-vdW-DF2": 3.05, "RPBE": 2.58, "ωB97M-V": 3.32}, {"member": "PMe₃", "note": "[surface] + PMe₃ → [vacancy] + LiF(PMe₃).", "r²SCAN+rVV10": 3.5, "HSE06-D3(BJ)": 3.46, "rev-vdW-DF2": 3.12, "RPBE": 2.57, "ωB97M-V": 3.4}, {"member": "THF", "note": "[surface] + THF → [vacancy] + LiF(THF).", "r²SCAN+rVV10": 3.29, "HSE06-D3(BJ)": 3.32, "rev-vdW-DF2": 2.94, "RPBE": 2.52, "ωB97M-V": 3.18}, {"member": "en", "note": "[surface] + en → [vacancy] + LiF(en).", "r²SCAN+rVV10": 2.78, "HSE06-D3(BJ)": 2.84, "rev-vdW-DF2": 2.5, "RPBE": 2.14, "ωB97M-V": 2.71}, {"member": "py", "note": "[surface] + pyridine → [vacancy] + LiF(py).", "r²SCAN+rVV10": 3.21, "HSE06-D3(BJ)": 3.24, "rev-vdW-DF2": 2.86, "RPBE": 2.43, "ωB97M-V": 3.11}], "agreement": {"margin": 0.03, "all methods but RPBE": {"on_each_member's_sign": {"agree": 11, "disagree": 0}, "on_each_pair's_order": {"agree": 48, "disagree": 0, "too_close_to_tell": 7}}, "all methods": {"on_each_member's_sign": {"agree": 11, "disagree": 0}, "on_each_pair's_order": {"agree": 39, "disagree": 4, "too_close_to_tell": 12}}, "HSE06-D3(BJ) against r²SCAN+rVV10": {"on_each_member's_sign": {"agree": 11, "disagree": 0}, "on_each_pair's_order": {"agree": 50, "disagree": 0, "too_close_to_tell": 5}, "mean_difference": 0.0327, "mean_absolute_difference_as_percent_of_the_mean_size": 1.4, "mean_absolute_difference_in_changes_between_members_as_percent_of_their_mean_size": 18.4}, "rev-vdW-DF2 against r²SCAN+rVV10": {"on_each_member's_sign": {"agree": 11, "disagree": 0}, "on_each_pair's_order": {"agree": 49, "disagree": 0, "too_close_to_tell": 6}, "mean_difference": -0.341, "mean_absolute_difference_as_percent_of_the_mean_size": 10.4, "mean_absolute_difference_in_changes_between_members_as_percent_of_their_mean_size": 16.0}, "ωB97M-V against r²SCAN+rVV10": {"on_each_member's_sign": {"agree": 11, "disagree": 0}, "on_each_pair's_order": {"agree": 51, "disagree": 0, "too_close_to_tell": 4}, "mean_difference": -0.0836, "mean_absolute_difference_as_percent_of_the_mean_size": 2.7, "mean_absolute_difference_in_changes_between_members_as_percent_of_their_mean_size": 13.2}, "RPBE against r²SCAN+rVV10": {"on_each_member's_sign": {"agree": 11, "disagree": 0}, "on_each_pair's_order": {"agree": 40, "disagree": 4, "too_close_to_tell": 11}, "mean_difference": -0.782, "mean_absolute_difference_as_percent_of_the_mean_size": 23.9, "mean_absolute_difference_in_changes_between_members_as_percent_of_their_mean_size": 45.9}}}, {"quantity": "the energy of the whole removal from the bulk crystal, in eV", "methods_and_checks": ["A model of a step in thermal atomic layer etching. Materials and reagents are varied systematically, so this pair needn't be a known or workable etch. Each value is the energy of its equation's right side less the left, so a large positive one is a very unfavourable step. What isn't in square brackets is a gas. Each gas is the one written molecule, though some would condense or form dimers, as those of Al and Ga do strongly. Plane-wave PAW DFT, with no zero-point terms. Learned potentials proposed the structures, r²SCAN+rVV10 converged them, and any other method is a single point on those. RPBE has no dispersion term, so can put a state that dispersion binds, as it does a large adsorbed molecule, far too high. This sort of step hasn't been checked against measurements on surfaces. With two or more ligands on the atom, one search alone can miss a far lower form. "], "members": [{"member": "CH₃CN", "note": "[Li's share of the crystal] + CH₃CN → LiF(CH₃CN).", "r²SCAN+rVV10": 2.19, "HSE06-D3(BJ)": 2.25, "rev-vdW-DF2": 1.9, "RPBE": 1.53, "ωB97M-V": 2.1}, {"member": "CO", "note": "[Li's share of the crystal] + CO → LiF(CO).", "r²SCAN+rVV10": 2.62, "HSE06-D3(BJ)": 2.78, "rev-vdW-DF2": 2.36, "RPBE": 2.04, "ωB97M-V": 2.66}, {"member": "DME", "note": "[Li's share of the crystal] + DME → LiF(DME).", "r²SCAN+rVV10": 1.77, "HSE06-D3(BJ)": 1.93, "rev-vdW-DF2": 1.61, "RPBE": 1.48, "ωB97M-V": 1.71}, {"member": "NH₃", "note": "[Li's share of the crystal] + NH₃ → LiF(NH₃).", "r²SCAN+rVV10": 2.17, "HSE06-D3(BJ)": 2.22, "rev-vdW-DF2": 1.88, "RPBE": 1.5, "ωB97M-V": 2.06}, {"member": "NMe₃", "note": "[Li's share of the crystal] + NMe₃ → LiF(NMe₃).", "r²SCAN+rVV10": 2.13, "HSE06-D3(BJ)": 2.22, "rev-vdW-DF2": 1.91, "RPBE": 1.63, "ωB97M-V": 2.05}, {"member": "N₂H₄", "note": "[Li's share of the crystal] + N₂H₄ → LiF(N₂H₄).", "r²SCAN+rVV10": 1.97, "HSE06-D3(BJ)": 2.09, "rev-vdW-DF2": 1.74, "RPBE": 1.47, "ωB97M-V": 1.92}, {"member": "PEt₃", "note": "[Li's share of the crystal] + PEt₃ → LiF(PEt₃).", "r²SCAN+rVV10": 2.22, "HSE06-D3(BJ)": 2.27, "rev-vdW-DF2": 1.99, "RPBE": 1.67, "ωB97M-V": 2.18}, {"member": "PMe₃", "note": "[Li's share of the crystal] + PMe₃ → LiF(PMe₃).", "r²SCAN+rVV10": 2.34, "HSE06-D3(BJ)": 2.36, "rev-vdW-DF2": 2.06, "RPBE": 1.66, "ωB97M-V": 2.26}, {"member": "THF", "note": "[Li's share of the crystal] + THF → LiF(THF).", "r²SCAN+rVV10": 2.12, "HSE06-D3(BJ)": 2.22, "rev-vdW-DF2": 1.88, "RPBE": 1.61, "ωB97M-V": 2.04}, {"member": "en", "note": "[Li's share of the crystal] + en → LiF(en).", "r²SCAN+rVV10": 1.62, "HSE06-D3(BJ)": 1.74, "rev-vdW-DF2": 1.44, "RPBE": 1.22, "ωB97M-V": 1.57}, {"member": "py", "note": "[Li's share of the crystal] + pyridine → LiF(py).", "r²SCAN+rVV10": 2.05, "HSE06-D3(BJ)": 2.14, "rev-vdW-DF2": 1.8, "RPBE": 1.51, "ωB97M-V": 1.97}], "agreement": {"margin": 0.03, "all methods but RPBE": {"on_each_member's_sign": {"agree": 11, "disagree": 0}, "on_each_pair's_order": {"agree": 48, "disagree": 0, "too_close_to_tell": 7}}, "all methods": {"on_each_member's_sign": {"agree": 11, "disagree": 0}, "on_each_pair's_order": {"agree": 40, "disagree": 4, "too_close_to_tell": 11}}, "HSE06-D3(BJ) against r²SCAN+rVV10": {"on_each_member's_sign": {"agree": 11, "disagree": 0}, "on_each_pair's_order": {"agree": 48, "disagree": 0, "too_close_to_tell": 7}, "mean_difference": 0.0927, "mean_absolute_difference_as_percent_of_the_mean_size": 4.4, "mean_absolute_difference_in_changes_between_members_as_percent_of_their_mean_size": 17.7}, "rev-vdW-DF2 against r²SCAN+rVV10": {"on_each_member's_sign": {"agree": 11, "disagree": 0}, "on_each_pair's_order": {"agree": 48, "disagree": 0, "too_close_to_tell": 7}, "mean_difference": -0.239, "mean_absolute_difference_as_percent_of_the_mean_size": 11.3, "mean_absolute_difference_in_changes_between_members_as_percent_of_their_mean_size": 16.1}, "ωB97M-V against r²SCAN+rVV10": {"on_each_member's_sign": {"agree": 11, "disagree": 0}, "on_each_pair's_order": {"agree": 50, "disagree": 0, "too_close_to_tell": 5}, "mean_difference": -0.0618, "mean_absolute_difference_as_percent_of_the_mean_size": 3.3, "mean_absolute_difference_in_changes_between_members_as_percent_of_their_mean_size": 13.4}, "RPBE against r²SCAN+rVV10": {"on_each_member's_sign": {"agree": 11, "disagree": 0}, "on_each_pair's_order": {"agree": 40, "disagree": 4, "too_close_to_tell": 11}, "mean_difference": -0.535, "mean_absolute_difference_as_percent_of_the_mean_size": 25.3, "mean_absolute_difference_in_changes_between_members_as_percent_of_their_mean_size": 44.4}}}]}